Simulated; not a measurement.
{"material": "Fd-3m CoAl₂O₄(100) on Fm-3m GeTe(100)", "family": "junctions of semiconductors and insulators", "design": {"substrate": "GeTe Fm-3m", "film": "CoAl2O4", "fit": 1}, "method": "One abrupt interface between two stoichiometric slabs in vacuum, at 0 K, with the film strained to the substrate. Indices are on the axes of each space group's standard setting. Each crystal was relaxed beforehand in r²SCAN+rVV10 in VASP. The learned potential PET-MAD ranked its faces and endings, and with D3 chose the arrangement, and but for magnetic metals and some other magnets set the film's thinning and inner displacements and each slab's far face, which DFT holds as they are. r²SCAN+rVV10 in our DFT code (PAW, 480 eV, dipole correction) relaxed up to 6 Å on each side of the interface, and the same atoms of each slab alone, for up to three pairs of endings. The values are those of the pair with the highest work of separation less the cost of its two cuts, which is the potential's less what the bare slabs gain in DFT. Band edges are those of the unstrained bulk crystals in HSE06, plus any spin–orbit shift from r²SCAN in VASP, lined up by the atoms' potentials in each slab's middle, and followed to the interface along any field there.", "check_against_measurements": {"summary": "The valence offsets were compared with published measurements on 103 pairs, whatever face was measured, and the conduction offsets on 40, many of them derived from measured gaps. They were 0.91 and 0.93 eV off (root mean square). Half of the valence offsets were within 0.38 eV, but 19 missed by over 1 eV, and the worst by 3.9 eV. Sorted afterwards, those with a face that is said to be made neutral by a partly filled plane, or with a warning of a field, did no better than predicting no change, and those with a gap of over 6 eV were about 1.2 eV off. The work and the dipole are unchecked. About a fifth of the library was added after this comparison: most of its magnets, ordered alloys and semimetals, every crystal of over 24 atoms, and those with Pr, Nd or a noble gas.", "properties": {"valence offset": {"bar": "missed, with a mean error in a change of 0.92 eV, against a bar of 0.35 and 1.76 for predicting no change", "least_change_taken_as_resolved": "0.95 eV"}, "conduction offset": {"bar": "missed, with a mean error in a change of 0.70 eV, against a bar of 0.35 and 1.42 for predicting no change", "least_change_taken_as_resolved": "0.95 eV"}}}, "known_limit": "An outer plane is only partly filled on CoAl₂O₄(100) (which keeps AlO₂ of a plane of Al₂O₄). Such a face's bare levels may be far from a real surface's, and so may the line-up where the crystals hardly bond. The comparison with measurements didn't count these among its partly filled polar planes. Our DFT code often warns that a k-mesh, which is shifted off Γ, lacks the crystal's symmetry. For 107 bulk crystals with that warning, the HSE06 gaps were within 0.1 eV of VASP's. Its effect on the slabs is untested.", "warnings": ["Spin–orbit coupling may close or invert GeTe's gap, which these edges don't allow for, so they may be out by a few tenths of an eV.", "HSE06 can miss a magnet's gap by over 1 eV. It makes those of iron(III)'s and chromium(III)'s oxides too wide, and those of manganese(II)'s compounds too narrow.", "Nothing tests whether the two crystals would react, or whether this interface could be grown. Other faces, endings or oxygen contents can give very different values."], "substrate": {"formula": "GeTe", "space_group": "Fm-3m", "lattice_lengths_A": [5.945, 5.945, 5.945], "face": "(100)", "cells_in_the_ending": 1, "outer_planes_before_relaxing": "GeTe, GeTe at 3.0 Å", "hse06_gap_eV": 0.28, "r2scan_rvv10_gap_without_spin_orbit_coupling_eV": 0.12, "spin_orbit_coupling_included": true, "bare_ionisation_energy_eV": 4.33, "bare_electron_affinity_eV": 4.04}, "film": {"formula": "CoAl2O4", "space_group": "Fd-3m", "lattice_lengths_A": [8.068, 8.068, 8.068], "face": "(100)", "cells_in_the_ending": 1, "outer_planes_before_relaxing": "AlO₂, Co at 1.1 Å, Al₂O₄ at 2.1 Å", "note": "The lattice lengths are the unstrained crystal's, and the bare levels the strained film's.", "hse06_gap_eV": 5.09, "r2scan_rvv10_gap_without_spin_orbit_coupling_eV": 2.26, "spin_orbit_coupling_included": false, "bare_ionisation_energy_eV": 7.89, "bare_electron_affinity_eV": 2.8}, "fit": "1 cell of CoAl₂O₄(100) on 2 of GeTe(100), with [01-1] along [001], in 35.3 Å² and 95 atoms; the film is strained by +4.2% and +4.2% in the plane and −4.1% along its normal", "values": {"valence_offset_eV": -2.83, "conduction_offset_eV": 1.98, "work_of_separation_J_per_m2": 1.28, "shortest_distance_across_A": 1.9, "interface_dipole_eV": 0.73, "alignment": "straddling (type I), with the lower conduction edge in GeTe and the higher valence edge in GeTe"}, "standard_errors": {}, "definitions": {"valence_offset_eV": "The film's valence edge less the substrate's.", "conduction_offset_eV": "The film's conduction edge less the substrate's.", "work_of_separation_J_per_m2": "The energy to part the interface into two relaxed slabs, with the film still strained.", "shortest_distance_across_A": "The shortest distance between an atom of the substrate and one of the film.", "interface_dipole_eV": "How far joining raises the film's levels against the substrate's, from where a common vacuum level puts them."}, "search": ["the learned potential PET-MAD, with D3's dispersion, relaxed 32 placings of 2 pairs of endings, and has a work of separation of 1.20 J/m² for this one", "GeTe ends, before relaxing and in one cell of its face, in GeTe, GeTe at 3.0 Å", "CoAl₂O₄ ends, before relaxing and in one cell of its face, in AlO₂, Co at 1.1 Å, Al₂O₄ at 2.1 Å", "the potential has no spin, and was given Zn in place of Co"], "other_endings": ["in the same DFT with CoAl₂O₄ ending in another arrangement of the same planes, which ranks 0.43 J/m² behind: valence offset −3.63 eV, conduction offset +1.17 eV, dipole +0.65 eV and work of separation 0.89 J/m² (its joined cell's furthest atom, of O, moved 1.08 Å; less sure, for states deep in a bare slab's gap)"], "bonding": "shortest distance across 1.90 Å (O–Ge, the film's atom first); contacts within 1.17 times their covalent radii and 0.7 Å of both atoms' shortest: O–Ge 5.7 per nm² at 1.90–1.91 Å, Co–Te 2.8 per nm² at 2.75 Å, Al–Te 5.7 per nm² at 2.78–2.79 Å", "magnetism": ["bulk CoAl₂O₄ is antiferromagnetic, with 2.6 µB on Co, which came lowest from 2 collinear starts in VASP's r²SCAN before it was relaxed, by 16 meV for each magnetic atom; longer and non-collinear orders weren't tried, and the real crystal's may differ", "in our DFT code's spheres, which differ from VASP's, its magnetic atoms nearest the interface have 2.4 µB on Co, against 2.3 µB on Co at the bare face; inside the slab they have 2.5 µB on Co", "CoAl₂O₄'s cells are counted as magnetic ones, and its slab's moments needn't cancel", "with spins started as in the bulk, the joined cell has 3.0 µB, and its parts 3.0"], "moments_of_the_structures_atoms_bohr_magnetons": [0.0, 0.0, 0.0, 0.0, 0.0, 0.0, 0.0, 0.0, 0.0, 0.0, 0.0, 0.0, 0.0, 0.0, 0.0, 0.0, 0.0, 0.0, 0.0, 0.0, 0.0, 0.0, 0.0, 0.0, 0.0, 0.0, 0.0, 0.0, 0.0, 0.0, 0.0, 0.04, 0.12, 0.0, -0.0, 2.35, -0.04, -0.06, -0.0, 0.0, 0.04, 0.06, -2.43, 0.06, 0.05, -0.0, 0.0, -0.05, -0.06, 2.46, -0.05, -0.05, -0.0, 0.0, 0.06, 0.06, -2.46, 0.05, 0.05, 0.0, 0.0, -0.05, -0.05, 2.46, -0.05, -0.05, 0.0, 0.0, 0.05, 0.05, -2.46, 0.06, 0.06, 0.0, 0.0, -0.05, -0.05, 2.46, -0.05, -0.05, 0.0, 0.0, 0.05, 0.05, -2.42, 0.05, 0.05, -0.0, -0.0, -0.04, -0.07, 2.37, 0.0, 0.0, 0.07], "structure": {"cell_A": [[4.204, 4.204, 0.0], [-4.204, 4.204, 0.0], [0.0, 0.0, 53.76]], "symbols": "Ge Te Ge Te Ge Te Ge Te Ge Te Ge Te Ge Te Ge Te Ge Te Ge Te Ge Te Ge Te Ge Te Ge Te Ge Te Ge Te O Al O Co O O Al Al O O Co O O Al Al O O Co O O Al Al O O Co O O Al Al O O Co O O Al Al O O Co O O Al Al O O Co O O Al Al O O Co O O Al Al O O Co O Al O", "substrate_atoms": 32, "positions_from_the_learned_potential_A": [[2.1, 2.27, 6.72], [0.0, 8.29, 6.55], [-0.0, 0.09, 9.38], [-2.1, 6.2, 9.5], [2.1, 2.1, 12.53], [0.0, 0.0, 12.53], [0.0, 0.0, 15.5], [2.1, 2.1, 15.5], [2.1, 2.1, 18.47], [0.0, 0.0, 18.47], [0.0, 0.0, 21.44], [2.1, 2.1, 21.44], [2.08, 2.32, 24.37], [0.02, 8.36, 24.36], [-4.11, 4.29, 27.71], [2.22, 2.37, 27.66], [-2.1, 2.27, 6.72], [0.0, 4.08, 6.55], [-0.0, 4.3, 9.38], [2.1, 6.2, 9.5], [2.1, 6.31, 12.53], [0.0, 4.2, 12.53], [-0.0, 4.2, 15.5], [2.1, 6.31, 15.5], [2.1, 6.31, 18.47], [-0.0, 4.2, 18.47], [-0.0, 4.2, 21.44], [2.1, 6.31, 21.44], [-2.1, 2.31, 24.27], [-0.01, 4.16, 24.31], [-0.03, 4.56, 27.54], [-2.14, 2.33, 27.98], [-0.17, 6.51, 47.21], [2.48, 2.58, 46.66], [0.81, 2.81, 46.8], [0.96, 5.95, 45.85], [-1.77, 6.46, 44.9], [0.56, 0.59, 44.95], [-1.84, 4.59, 44.69], [0.28, 2.47, 45.1], [-1.71, 2.63, 44.94], [0.08, 4.47, 44.83], [-0.6, 7.79, 43.95], [0.17, 2.59, 43.11], [-1.64, 4.36, 42.92], [0.34, 4.52, 42.99], [-1.75, 2.41, 42.99], [0.51, 6.5, 42.92], [2.3, 4.68, 42.94], [1.34, 1.43, 42.02], [-1.89, 2.27, 41.12], [0.48, 4.68, 41.12], [2.45, 4.53, 41.06], [0.35, 6.63, 41.06], [-1.62, 6.78, 40.99], [-3.99, 4.37, 40.99], [-0.7, 3.48, 40.09], [0.19, 6.76, 39.19], [2.61, 4.39, 39.19], [-3.86, 4.53, 39.12], [-1.76, 6.63, 39.12], [0.5, 2.29, 39.06], [-1.91, 4.66, 39.06], [1.4, 5.58, 38.16], [-1.89, 6.47, 37.26], [-3.72, 4.68, 37.26], [-1.76, 4.53, 37.19], [0.35, 2.42, 37.19], [-1.62, 2.58, 37.12], [0.21, 4.37, 37.13], [-0.7, 7.68, 36.22], [0.19, 2.56, 35.32], [-1.6, 4.39, 35.32], [0.35, 4.53, 35.26], [-1.76, 2.42, 35.26], [0.5, 6.49, 35.19], [2.29, 4.66, 35.19], [-2.84, 5.54, 34.32], [-1.9, 2.28, 33.36], [0.48, 4.68, 33.38], [2.44, 4.53, 33.33], [0.35, 6.63, 33.34], [-1.61, 6.77, 33.37], [-4.03, 4.37, 33.23], [-0.77, 3.56, 32.35], [0.14, 6.72, 31.42], [2.52, 4.3, 31.45], [-3.83, 4.45, 31.34], [-1.79, 6.54, 31.58], [0.51, 2.34, 31.32], [-2.0, 4.74, 31.42], [1.29, 5.43, 30.4], [0.12, 0.63, 29.54], [0.19, 2.43, 29.56], [0.12, 4.2, 29.42]], "relaxed_positions_A": [[2.1, 2.27, 6.72], [0.0, 8.29, 6.55], [-0.0, 0.09, 9.38], [-2.1, 6.2, 9.5], [2.1, 2.1, 12.53], [0.0, 0.0, 12.53], [0.0, 0.0, 15.5], [2.1, 2.1, 15.5], [2.1, 2.1, 18.47], [0.0, 0.0, 18.47], [0.0, 0.0, 21.44], [2.1, 2.1, 21.44], [2.08, 2.33, 24.32], [0.01, 8.39, 24.35], [-4.1, 4.31, 27.73], [2.19, 2.34, 27.65], [-2.1, 2.27, 6.72], [0.0, 4.08, 6.55], [-0.0, 4.3, 9.38], [2.1, 6.2, 9.5], [2.1, 6.31, 12.53], [0.0, 4.2, 12.53], [0.0, 4.2, 15.5], [2.1, 6.31, 15.5], [2.1, 6.31, 18.47], [0.0, 4.2, 18.47], [0.0, 4.2, 21.44], [2.1, 6.31, 21.44], [-2.11, 2.31, 24.24], [-0.0, 4.19, 24.31], [-0.03, 4.53, 27.55], [-2.13, 2.3, 28.02], [-0.17, 6.52, 47.22], [2.48, 2.59, 46.67], [0.81, 2.82, 46.8], [0.96, 5.96, 45.86], [-1.77, 6.47, 44.9], [0.56, 0.6, 44.95], [-1.84, 4.6, 44.7], [0.28, 2.48, 45.1], [-1.71, 2.64, 44.94], [0.08, 4.48, 44.83], [-0.6, 7.8, 43.96], [0.17, 2.6, 43.12], [-1.64, 4.37, 42.93], [0.34, 4.53, 42.99], [-1.75, 2.42, 42.99], [0.5, 6.51, 42.93], [2.3, 4.68, 42.95], [1.34, 1.44, 42.03], [-1.89, 2.28, 41.13], [0.48, 4.69, 41.13], [2.45, 4.53, 41.06], [0.35, 6.64, 41.06], [-1.62, 6.79, 41.0], [-3.99, 4.38, 41.0], [-0.7, 3.48, 40.1], [0.19, 6.77, 39.19], [2.61, 4.4, 39.19], [-3.86, 4.53, 39.13], [-1.76, 6.64, 39.13], [0.5, 2.3, 39.06], [-1.91, 4.67, 39.06], [1.4, 5.58, 38.16], [-1.89, 6.48, 37.26], [-3.72, 4.69, 37.26], [-1.76, 4.53, 37.19], [0.35, 2.43, 37.2], [-1.62, 2.59, 37.13], [0.21, 4.38, 37.13], [-0.7, 7.69, 36.23], [0.19, 2.57, 35.33], [-1.6, 4.4, 35.33], [0.35, 4.53, 35.26], [-1.76, 2.43, 35.26], [0.5, 6.5, 35.19], [2.29, 4.67, 35.2], [-2.84, 5.54, 34.3], [-1.9, 2.29, 33.37], [0.48, 4.69, 33.39], [2.44, 4.54, 33.33], [0.35, 6.63, 33.34], [-1.61, 6.78, 33.37], [-4.04, 4.37, 33.24], [-0.76, 3.55, 32.32], [0.15, 6.73, 31.44], [2.52, 4.3, 31.46], [-3.84, 4.45, 31.34], [-1.79, 6.55, 31.59], [0.52, 2.33, 31.34], [-2.0, 4.75, 31.46], [1.25, 5.42, 30.41], [0.14, 0.61, 29.56], [0.18, 2.42, 29.58], [0.13, 4.19, 29.43]], "largest_force_eV_per_A": 0.037}, "run_times": ["structure search with the learned potential PET-MAD and D3 (95 atoms): 269 s on 16 vCPUs (AMD EPYC).", "r²SCAN+rVV10 potentials and edges of a bulk crystal in our DFT code, 2 runs (2 to 14 atoms): 3 to 10 s each on 16 vCPUs (AMD EPYC).", "HSE06 band edges of a bulk crystal in our DFT code, 2 runs (2 to 14 atoms): 5 to 35 s each on 16 vCPUs (AMD EPYC).", "r²SCAN+rVV10 relaxation of a slab in our DFT code, 5 runs (32 to 95 atoms): 94 to 1,044 s each on 16 vCPUs (AMD EPYC, Intel Xeon).", "r²SCAN+rVV10 single point of a slab in our DFT code, 5 runs (32 to 95 atoms): 22 to 365 s each on 16 vCPUs (AMD EPYC, Intel Xeon)."]}